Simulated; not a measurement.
{"formula": "Rb2NbO2F3", "space_group": "Pnma", "property": "Bader charges", "method": {"name": "r²SCAN, with Bader's analysis of the density", "program": "our DFT code", "known_error": "In our tests on over 100 crystals, our DFT code's and VASP's mean charges of an element differed by 0.01 e in the median, and by about 0.3 e at most, in perchlorates, where our DFT code's match a calculation with all the electrons."}, "notes": ["Sites are numbered by element in the order of the structure's list, and are given only where an element's atoms differ by 0.05 e or more.", "A Bader charge is not an oxidation state: in a salt it's usually smaller, and in an alloy it also counts how the atoms share the space.", "Our own script averages the atoms' charges, and gives any maximum of the density on a bond between two like atoms of a non-metal or metalloid to those atoms.", "The remaining notes are on the crystal's structure and ground state.", "In a wide-gap oxide of Ti, V, Nb, Ta, Mo or W, the gap in r²SCAN is typically 0 to 15% below the measured edge of absorption, by our tests."], "structure": {"cell": {"a": 7.752, "b": 5.808, "c": 12.349}, "sites": [["Rb", "4c", 0.0092, 0.25, 0.2351], ["Rb", "4c", 0.1408, 0.25, 0.5819], ["Nb", "4c", 0.1302, 0.25, 0.9343], ["O", "4a", 0, 0, 0], ["O", "4c", 0.0292, 0.25, 0.8062], ["F", "4c", 0.2843, 0.25, 0.0821], ["F", "8d", 0.1883, 0.5171, 0.3919]], "relaxed_in": "r²SCAN", "starting_structure": "a guess, made by putting other elements into another crystal's structure, and relaxing or resizing it with learned potentials"}, "values": {"mean_charges_e": {"Rb": 0.9, "Nb": 2.9, "O": -1.16, "F": -0.8}, "charges_of_unlike_sites_e": {"O1": -1.23, "O2": -1.09, "F1": -0.83, "F2": -0.78}, "mean_basin_volumes_Å3": {"Rb": 25.1, "Nb": 9.1, "O": 16.5, "F": 15.6}}, "ground_state": {"method": "r²SCAN", "program": "our DFT code", "energy_above_hull_meV_per_atom": 0, "magnetic_order": "none"}, "run_times": {"this_property": ["Our DFT code, r²SCAN single point with Bader charges (32 atoms, 105 k-points): 22 s on 16 vCPUs (Intel Xeon)."]}}